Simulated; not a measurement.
{"material": "Fm-3m NiSi₂(110) on P2₁/m Bi₂In₄S₉(100)", "family": "metals on semiconductors and insulators", "design": {"substrate": "Bi2In4S9", "film": "NiSi2", "fit": 1}, "method": "One abrupt interface between two stoichiometric slabs in vacuum, at 0 K, with the film strained to the substrate. Indices are on the axes of each space group's standard setting. Each crystal was relaxed beforehand in r²SCAN+rVV10 in VASP. The learned potential PET-MAD ranked its faces and endings, and with D3 chose the arrangement, and but for magnetic metals and some other magnets set the film's thinning and inner displacements and each slab's far face, which DFT holds as they are. r²SCAN+rVV10 in our DFT code (PAW, 480 eV, dipole correction) relaxed up to 6 Å on each side of the interface, and the same atoms of each slab alone, for up to three pairs of endings. The values are those of the pair with the highest work of separation less the cost of its two cuts, which is the potential's less what the bare slabs gain in DFT. Band edges are those of the unstrained bulk crystals in HSE06, plus any spin–orbit shift from r²SCAN in VASP, lined up by the atoms' potentials in each slab's middle, and followed to the interface along any field there.", "check_against_measurements": {"summary": "The barriers were compared with published measurements on 249 pairs, whatever face was measured and with a pair's two barriers related by its measured gap, and were 0.45 eV off for electrons and 0.53 for holes (root mean square), with the largest misses on wide gaps. Their differences between two substrates under one metal beat predicting none, though for electrons only narrowly without the gaps of over 5 eV, but those between two metals on one substrate didn't: they were 0.44 eV off against 0.38, though 70% of those measured at 0.2 eV or more had the right sign. The works were compared with those of 62 pairs, mostly from liquid drops on ceramics or glass and then raised by 28% (the median by which the solid metals' calculated surface energies exceed their liquids' measured surface tensions), and were 0.76 J/m² too high on average, most of all on nitrides, SiC and diamond, and their differences were worse than predicting none (1.04 against 0.54 J/m²). The dipole is unchecked. Where two metals' barriers were calculated to differ by 0.65 eV or more, the measured difference was typically a third of that, so a ranking of metals is the calculation's, and may not hold in real contacts. The 25 electron barriers that were calculated at 0.6 eV or less, with 1.5 eV or more for holes, were 0.5 eV too low on average. About a fifth of the library was added after this comparison: most of its magnets, ordered alloys and semimetals, every crystal of over 24 atoms, and those with Pr, Nd or a noble gas. Eleven electron barriers with those metals, seven of them Cr's, were then 0.77 eV off, or 0.43 without Cr on BN, which was 2.2 eV too low. Three more were stopped unfinished.", "properties": {"electron barrier": {"bar": "missed, with an error in a change of substrate of 0.63 eV, against a bar of 0.40 and 1.31 for predicting no change", "least_change_taken_as_resolved": "0.65 eV"}, "hole barrier": {"bar": "missed, with an error in a change of substrate of 0.80 eV, against a bar of 0.40 and 1.71 for predicting no change", "least_change_taken_as_resolved": "0.8 eV"}}, "failed": {"a barrier's change between two metals on one substrate": "an error of 0.44 eV, against a bar of 0.40 and 0.38 for predicting no change", "work of separation": "an error in a change of 1.04 J/m², against a bar of 0.45 and 0.54 for predicting no change"}}, "warnings": ["Only those faces of Bi₂In₄S₉ that have small cells were tried, so it may have one of lower energy.", "Nothing tests how far the two crystals would react in time, or whether this interface could be grown. Other faces, endings or oxygen contents can give very different values."], "caution": "Some of these results are doubtful; see the notes after them.", "substrate": {"formula": "Bi2In4S9", "space_group": "P2_1/m", "lattice_lengths_A": [11.127, 3.925, 16.244], "face": "(100)", "cells_in_the_ending": 1, "outer_planes_before_relaxing": "S₂, In₂ at 1.4 Å, S at 2.4 Å, S at 2.9 Å (the cut goes through a plane of S₃, and leaves it partly filled, with S₂)", "on_the_relaxed_bare_face": "each element's outermost atom lies at a depth of 0.0 Å for S, 0.9 Å for In and 5.3 Å for Bi", "hse06_gap_eV": 2.3, "r2scan_rvv10_gap_without_spin_orbit_coupling_eV": 2.06, "spin_orbit_coupling_included": true, "bare_ionisation_energy_eV": 7.45, "bare_electron_affinity_eV": 5.14}, "film": {"formula": "NiSi2", "space_group": "Fm-3m", "lattice_lengths_A": [5.375, 5.375, 5.375], "face": "(110)", "cells_in_the_ending": 1, "outer_planes_before_relaxing": "NiSi₂, NiSi₂ at 1.9 Å", "on_the_relaxed_bare_face": "each element's outermost atom lies at a depth of 0.0 Å for Si and 0.1 Å for Ni", "note": "The lattice lengths are the unstrained crystal's, and the bare levels the strained film's.", "bare_work_function_eV": 4.79}, "fit": "3 cells of NiSi₂(110) on 1 of Bi₂In₄S₉(100), with [1-10] along [010], in 63.8 Å² and 123 atoms; the film is strained by +3.3% and +0.8% in the plane and −1.1% along its normal", "values": {"electron_barrier_eV": -0.1, "hole_barrier_eV": 2.4, "work_of_separation_J_per_m2": 0.48, "shortest_distance_across_A": 2.17, "interface_dipole_eV": -0.26}, "standard_errors": {"electron_barrier_eV": 0.2, "hole_barrier_eV": 0.2, "interface_dipole_eV": 0.2}, "definitions": {"electron_barrier_eV": "The substrate's conduction edge less the Fermi level.", "hole_barrier_eV": "The Fermi level less the substrate's valence edge.", "work_of_separation_J_per_m2": "The energy to part the interface into two relaxed slabs, with the film still strained.", "shortest_distance_across_A": "The shortest distance between an atom of the substrate and one of the film.", "interface_dipole_eV": "How far joining raises the film's levels against the substrate's, from where a common vacuum level puts them.", "standard_errors": "Rough allowances for tied endings, a field in a slab, charge in r²SCAN's bands or a semimetal's gap on the k-mesh. They aren't statistical, and leave out the method's own error."}, "search": ["the learned potential PET-MAD, with D3's dispersion, relaxed 32 placings, and has a work of separation of 0.58 J/m² for this one", "Bi₂In₄S₉ ends, before relaxing and in one cell of its face, in S₂, In₂ at 1.4 Å, S at 2.4 Å, S at 2.9 Å (the cut goes through a plane of S₃, and leaves it partly filled, with S₂)", "NiSi₂ ends, before relaxing and in one cell of its face, in NiSi₂, NiSi₂ at 1.9 Å"], "other_endings": [], "bonding": "shortest distance across 2.17 Å (Si–S, the film's atom first); contacts within 1.17 times their covalent radii and 0.7 Å of both atoms' shortest: Si–S 3.1 per nm² at 2.17–2.23 Å, Ni–S 3.1 per nm² at 2.35–2.39 Å, Si–In 1.6 per nm² at 2.64 Å, Ni–In 1.6 per nm² at 2.90 Å", "structure": {"cell_A": [[3.925, 0.0, 0.0], [0.0, 16.244, 0.0], [0.0, 0.0, 50.4]], "symbols": "S S In In S S S In S In Bi Bi S S S S S S Bi Bi In S In S S S S S In In In In S S S S S In S In Bi Bi S S S S S S Bi Bi In S In S S S In In S S Ni Si Si Ni Si Si Ni Si Si Ni Si Si Ni Si Si Ni Si Si Ni Si Si Ni Si Si Ni Si Si Ni Si Si Ni Si Si Ni Si Si Ni Si Si Ni Si Si Ni Si Si Ni Si Si Ni Si Si Ni Si Si Ni Si Si Ni Si Si Ni Si Si", "substrate_atoms": 60, "positions_from_the_learned_potential_A": [[0.95, 9.26, 7.04], [2.93, 5.55, 6.7], [0.97, 4.95, 8.11], [2.91, 7.96, 7.68], [0.97, 2.6, 8.82], [0.97, 6.98, 9.55], [2.94, 15.95, 10.43], [2.93, 2.28, 10.45], [2.95, 4.43, 11.79], [0.99, 6.02, 11.87], [0.98, 10.2, 11.99], [0.98, 15.54, 12.24], [2.95, 7.96, 12.37], [2.94, 11.99, 12.32], [0.98, 1.85, 12.46], [2.94, 16.07, 14.42], [0.98, 5.82, 14.5], [0.98, 9.95, 14.55], [2.94, 2.41, 14.61], [2.94, 7.59, 14.94], [2.94, 11.81, 14.99], [0.98, 13.41, 15.1], [0.98, 15.57, 16.39], [0.98, 1.92, 16.42], [2.94, 11.23, 17.51], [0.98, 7.91, 17.56], [2.94, 4.73, 17.59], [2.94, 15.4, 18.03], [0.98, 3.85, 18.82], [0.98, 10.1, 18.9], [2.94, 6.98, 19.06], [2.94, 13.23, 19.15], [0.98, 1.67, 19.94], [0.98, 12.35, 20.37], [2.94, 9.16, 20.4], [0.98, 5.84, 20.46], [2.94, 15.15, 21.55], [2.94, 1.51, 21.58], [2.94, 3.66, 22.87], [0.98, 5.27, 22.97], [0.98, 9.49, 23.02], [0.98, 14.67, 23.36], [2.94, 7.13, 23.41], [2.94, 11.26, 23.47], [0.98, 1.01, 23.55], [2.93, 15.25, 25.55], [0.98, 5.02, 25.67], [0.98, 9.05, 25.66], [2.92, 1.68, 25.61], [2.95, 6.77, 25.99], [2.95, 10.82, 26.05], [0.98, 12.42, 26.89], [0.92, 15.19, 27.47], [0.96, 1.5, 27.46], [2.78, 9.77, 28.65], [2.87, 14.83, 29.06], [0.65, 9.19, 30.4], [2.71, 12.33, 29.0], [0.83, 12.44, 30.74], [3.68, 6.73, 30.67], [0.42, 10.95, 43.58], [2.38, 9.54, 43.7], [2.38, 6.94, 43.7], [2.38, 8.24, 41.67], [0.41, 6.93, 41.83], [0.41, 9.55, 41.83], [0.41, 10.95, 39.91], [2.37, 9.64, 39.9], [2.37, 6.84, 39.9], [2.37, 8.24, 38.05], [0.41, 6.91, 38.05], [0.41, 9.56, 38.05], [0.4, 10.92, 36.17], [2.35, 9.6, 36.15], [2.39, 6.87, 36.14], [2.36, 8.23, 34.21], [0.39, 6.87, 34.28], [0.39, 9.58, 34.25], [0.21, 11.05, 32.48], [2.26, 9.73, 32.45], [2.51, 6.65, 32.49], [0.42, 5.54, 43.58], [2.38, 4.13, 43.7], [2.38, 1.53, 43.7], [2.38, 2.83, 41.67], [0.41, 1.51, 41.83], [0.41, 4.14, 41.83], [0.41, 5.53, 39.91], [2.37, 4.22, 39.9], [2.37, 1.43, 39.9], [2.37, 2.82, 38.05], [0.41, 1.5, 38.05], [0.41, 4.15, 38.05], [0.42, 5.55, 36.18], [2.39, 4.24, 36.21], [2.39, 1.43, 36.2], [2.42, 2.84, 34.43], [0.46, 1.53, 34.3], [0.46, 4.12, 34.29], [0.59, 5.4, 32.45], [2.49, 4.0, 32.4], [2.46, 1.51, 32.38], [0.42, 0.12, 43.58], [2.38, 14.96, 43.7], [2.38, 12.36, 43.7], [2.38, 13.66, 41.67], [0.41, 12.34, 41.83], [0.41, 14.97, 41.83], [0.41, 0.12, 39.91], [2.37, 15.05, 39.9], [2.37, 12.25, 39.9], [2.37, 13.65, 38.05], [0.41, 12.33, 38.05], [0.41, 14.98, 38.05], [0.42, 0.13, 36.2], [2.38, 15.08, 36.21], [2.35, 12.25, 36.19], [2.35, 13.69, 34.42], [0.4, 12.39, 34.37], [0.4, 15.02, 34.28], [0.5, 0.18, 32.53], [2.46, 15.08, 32.4], [2.26, 12.42, 32.53]], "relaxed_positions_A": [[0.95, 9.26, 7.04], [2.93, 5.55, 6.7], [0.97, 4.95, 8.11], [2.91, 7.96, 7.68], [0.97, 2.6, 8.82], [0.97, 6.98, 9.55], [2.94, 15.95, 10.43], [2.93, 2.28, 10.45], [2.95, 4.43, 11.79], [0.99, 6.02, 11.87], [0.98, 10.2, 11.99], [0.98, 15.54, 12.24], [2.95, 7.96, 12.37], [2.94, 11.99, 12.32], [0.98, 1.85, 12.46], [2.94, 16.07, 14.42], [0.98, 5.82, 14.5], [0.98, 9.95, 14.55], [2.94, 2.41, 14.61], [2.94, 7.59, 14.94], [2.94, 11.81, 14.99], [0.98, 13.41, 15.1], [0.98, 15.57, 16.39], [0.98, 1.92, 16.42], [2.94, 11.23, 17.51], [0.98, 7.91, 17.56], [2.94, 4.73, 17.59], [2.94, 15.4, 18.03], [0.98, 3.85, 18.82], [0.98, 10.1, 18.9], [2.94, 6.98, 19.06], [2.94, 13.23, 19.15], [0.98, 1.67, 19.94], [0.98, 12.35, 20.37], [2.94, 9.16, 20.4], [0.98, 5.84, 20.46], [2.94, 15.15, 21.55], [2.94, 1.51, 21.58], [2.94, 3.66, 22.87], [0.98, 5.27, 22.97], [0.98, 9.49, 23.02], [0.98, 14.67, 23.36], [2.94, 7.13, 23.41], [2.94, 11.26, 23.47], [0.98, 1.01, 23.55], [2.94, 15.25, 25.57], [0.97, 4.99, 25.61], [0.96, 8.99, 25.64], [2.93, 1.66, 25.66], [2.94, 6.8, 26.0], [2.91, 10.81, 26.14], [0.92, 12.49, 27.15], [0.93, 15.17, 27.59], [0.96, 1.49, 27.46], [2.8, 9.7, 28.71], [2.89, 15.01, 29.17], [0.74, 9.16, 30.38], [2.82, 12.42, 29.04], [0.91, 12.42, 30.79], [3.72, 6.7, 30.67], [0.47, 10.95, 43.64], [2.43, 9.54, 43.75], [2.43, 6.94, 43.75], [2.43, 8.24, 41.73], [0.47, 6.93, 41.88], [0.47, 9.55, 41.88], [0.46, 10.94, 39.97], [2.43, 9.64, 39.95], [2.43, 6.84, 39.96], [2.43, 8.24, 38.1], [0.46, 6.91, 38.1], [0.47, 9.56, 38.1], [0.43, 10.91, 36.21], [2.39, 9.59, 36.18], [2.42, 6.87, 36.18], [2.38, 8.2, 34.27], [0.42, 6.85, 34.3], [0.41, 9.56, 34.3], [0.18, 11.02, 32.54], [2.22, 9.69, 32.49], [2.54, 6.66, 32.5], [0.47, 5.53, 43.64], [2.43, 4.12, 43.75], [2.43, 1.53, 43.75], [2.43, 2.82, 41.73], [0.47, 1.51, 41.88], [0.47, 4.14, 41.88], [0.46, 5.53, 39.97], [2.43, 4.22, 39.95], [2.43, 1.42, 39.96], [2.43, 2.82, 38.1], [0.46, 1.49, 38.1], [0.47, 4.15, 38.1], [0.46, 5.54, 36.23], [2.43, 4.22, 36.24], [2.42, 1.43, 36.24], [2.45, 2.82, 34.47], [0.49, 1.52, 34.34], [0.5, 4.12, 34.32], [0.63, 5.4, 32.49], [2.54, 3.99, 32.42], [2.48, 1.52, 32.44], [0.47, 0.12, 43.64], [2.43, 14.95, 43.75], [2.43, 12.36, 43.75], [2.43, 13.65, 41.73], [0.47, 12.34, 41.88], [0.47, 14.97, 41.88], [0.46, 0.12, 39.97], [2.43, 15.05, 39.95], [2.43, 12.25, 39.96], [2.43, 13.65, 38.1], [0.46, 12.32, 38.1], [0.47, 14.98, 38.1], [0.45, 0.12, 36.24], [2.41, 15.06, 36.25], [2.39, 12.26, 36.23], [2.36, 13.7, 34.45], [0.41, 12.38, 34.39], [0.41, 15.02, 34.31], [0.53, 0.19, 32.57], [2.49, 15.09, 32.42], [2.25, 12.4, 32.58]], "largest_force_eV_per_A": 0.05}, "notes_on_the_results": {"known_limit": "Against measurements of liquid metals on crystals with a gap, this method's works of separation did worse than predicting no change. They are those of ideal, clean faces, and can be many times the measured ones, above all on diamond, SiC and nitrides. Bi₂In₄S₉'s gap here, which adds spin–orbit shifts from r²SCAN in VASP to HSE06's edges at a set of k-points, is probably wider than HSE06's own. ", "warnings": ["Bi₂In₄S₉'s bare levels, and so the dipole, are those of its partly filled plane, and may be far from a real surface's. So may the line-up, where the crystals hardly bond.", "The Fermi level has reached r²SCAN's own conduction band, whose carriers hold it back, so the barriers are less sure. The edges are read just behind the relaxed atoms.", "A negative barrier's size isn't reliable, since the edges were corrected after the charge had settled, and the k-mesh misses the band's extremum. It means that there is little or no barrier, and that the other is about the gap.", "The joined cell has rearranged, moving an atom of S in Bi₂In₄S₉ by 2.0 Å, and another search could end elsewhere.", "The crystals have begun to react or mix, and the values include that. These atoms have lost at least half of their shortest bonds to their own crystal, and are bonded to the other: 1 S of Bi₂In₄S₉ (from In to Si)."]}, "run_times": ["structure search with the learned potential PET-MAD and D3 (123 atoms): 268 s on 16 vCPUs (Intel Xeon).", "r²SCAN+rVV10 potentials and edges of a bulk crystal in our DFT code (30 atoms): 28 s on 16 vCPUs (AMD EPYC).", "HSE06 band edges of a bulk crystal in our DFT code (30 atoms): 12 s on 60 vCPUs (AMD EPYC).", "r²SCAN+rVV10 relaxation of a slab in our DFT code, 3 runs (60 to 123 atoms): 66 to 846 s each on 16 vCPUs (AMD EPYC, Intel Xeon).", "r²SCAN+rVV10 single point of a slab in our DFT code, 3 runs (60 to 123 atoms): 88 to 488 s each on 16 vCPUs (AMD EPYC, Intel Xeon)."]}